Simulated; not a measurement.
{"material": "P4₂/mnm IrO₂(100) on F-43m BP(110)", "family": "metals on semiconductors and insulators", "design": {"substrate": "BP", "film": "IrO2", "fit": 1}, "method": "One abrupt interface between two stoichiometric slabs in vacuum, at 0 K, with the film strained to the substrate. Indices are on the axes of each space group's standard setting. Each crystal was relaxed beforehand in r²SCAN+rVV10 in VASP. The learned potential PET-MAD ranked its faces and endings, and with D3 chose the arrangement, and but for magnetic metals and some other magnets set the film's thinning and inner displacements and each slab's far face, which DFT holds as they are. r²SCAN+rVV10 in our DFT code (PAW, 480 eV, dipole correction) relaxed up to 6 Å on each side of the interface, and the same atoms of each slab alone, for up to three pairs of endings. The values are those of the pair with the highest work of separation less the cost of its two cuts, which is the potential's less what the bare slabs gain in DFT. Band edges are those of the unstrained bulk crystals in HSE06, plus any spin–orbit shift from r²SCAN in VASP, lined up by the atoms' potentials in each slab's middle, and followed to the interface along any field there.", "check_against_measurements": {"summary": "The barriers were compared with published measurements on 249 pairs, whatever face was measured and with a pair's two barriers related by its measured gap, and were 0.45 eV off for electrons and 0.53 for holes (root mean square), with the largest misses on wide gaps. Their differences between two substrates under one metal beat predicting none, though for electrons only narrowly without the gaps of over 5 eV, but those between two metals on one substrate didn't: they were 0.44 eV off against 0.38, though 70% of those measured at 0.2 eV or more had the right sign. The works were compared with those of 62 pairs, mostly from liquid drops on ceramics or glass and then raised by 28% (the median by which the solid metals' calculated surface energies exceed their liquids' measured surface tensions), and were 0.76 J/m² too high on average, most of all on nitrides, SiC and diamond, and their differences were worse than predicting none (1.04 against 0.54 J/m²). The dipole is unchecked. Where two metals' barriers were calculated to differ by 0.65 eV or more, the measured difference was typically a third of that, so a ranking of metals is the calculation's, and may not hold in real contacts. The 25 electron barriers that were calculated at 0.6 eV or less, with 1.5 eV or more for holes, were 0.5 eV too low on average. About a fifth of the library was added after this comparison: most of its magnets, ordered alloys and semimetals, every crystal of over 24 atoms, and those with Pr, Nd or a noble gas. Eleven electron barriers with those metals, seven of them Cr's, were then 0.77 eV off, or 0.43 without Cr on BN, which was 2.2 eV too low. Three more were stopped unfinished.", "properties": {"electron barrier": {"bar": "missed, with an error in a change of substrate of 0.63 eV, against a bar of 0.40 and 1.31 for predicting no change", "least_change_taken_as_resolved": "0.65 eV"}, "hole barrier": {"bar": "missed, with an error in a change of substrate of 0.80 eV, against a bar of 0.40 and 1.71 for predicting no change", "least_change_taken_as_resolved": "0.8 eV"}}, "failed": {"a barrier's change between two metals on one substrate": "an error of 0.44 eV, against a bar of 0.40 and 0.38 for predicting no change", "work of separation": "an error in a change of 1.04 J/m², against a bar of 0.45 and 0.54 for predicting no change"}}, "known_limit": "Against measurements of liquid metals on crystals with a gap, this method's works of separation did worse than predicting no change. They are those of ideal, clean faces, and can be many times the measured ones, above all on diamond, SiC and nitrides. Our DFT code often warns that a k-mesh, which is shifted off Γ, lacks the crystal's symmetry. For 107 bulk crystals with that warning, the HSE06 gaps were within 0.1 eV of VASP's. Its effect on the slabs is untested.", "warnings": ["Nothing tests how far the two crystals would react in time, or whether this interface could be grown. Other faces, endings or oxygen contents can give very different values."], "caution": "Some of these results are doubtful; see the notes after them.", "substrate": {"formula": "BP", "space_group": "F-43m", "lattice_lengths_A": [4.527, 4.527, 4.527], "face": "(110)", "cells_in_the_ending": 1, "outer_planes_before_relaxing": "BP, BP at 1.6 Å", "on_the_relaxed_bare_face": "each element's outermost atom lies at a depth of 0.0 Å for P and 0.5 Å for B", "hse06_gap_eV": 1.95, "r2scan_rvv10_gap_without_spin_orbit_coupling_eV": 1.38, "spin_orbit_coupling_included": false, "bare_ionisation_energy_eV": 6.08, "bare_electron_affinity_eV": 4.13}, "film": {"formula": "IrO2", "space_group": "P4_2/mnm", "lattice_lengths_A": [4.47, 4.47, 3.159], "face": "(100)", "cells_in_the_ending": 1, "outer_planes_before_relaxing": "O, Ir at 0.9 Å, O at 1.7 Å, O at 2.2 Å", "on_the_relaxed_bare_face": "each element's outermost atom lies at a depth of 0.0 Å for O and 0.9 Å for Ir", "note": "The lattice lengths are the unstrained crystal's, and the bare levels the strained film's.", "bare_work_function_eV": 6.2}, "fit": "1 cell of IrO₂(100) on 1 of BP(110), with [001] along [1-10], in 14.5 Å² and 46 atoms; the film is strained by +1.3% and +1.3% in the plane and −1.5% along its normal", "values": {"electron_barrier_eV": 1.67, "hole_barrier_eV": 0.28, "work_of_separation_J_per_m2": 5.58, "shortest_distance_across_A": 1.44, "interface_dipole_eV": 0.4}, "standard_errors": {"electron_barrier_eV": 0.2, "hole_barrier_eV": 0.2, "interface_dipole_eV": 0.2}, "definitions": {"electron_barrier_eV": "The substrate's conduction edge less the Fermi level.", "hole_barrier_eV": "The Fermi level less the substrate's valence edge.", "work_of_separation_J_per_m2": "The energy to part the interface into two relaxed slabs, with the film still strained.", "shortest_distance_across_A": "The shortest distance between an atom of the substrate and one of the film.", "interface_dipole_eV": "How far joining raises the film's levels against the substrate's, from where a common vacuum level puts them.", "standard_errors": "Rough allowances for tied endings, a field in a slab, charge in r²SCAN's bands or a semimetal's gap on the k-mesh. They aren't statistical, and leave out the method's own error."}, "search": ["the learned potential PET-MAD, with D3's dispersion, relaxed 32 placings, and has a work of separation of 5.41 J/m² for this one", "BP ends, before relaxing and in one cell of its face, in BP, BP at 1.6 Å", "IrO₂ ends, before relaxing and in one cell of its face, in O, Ir at 0.9 Å, O at 1.7 Å, O at 2.2 Å"], "other_endings": [], "bonding": "shortest distance across 1.44 Å (O–B, the film's atom first); contacts within 1.17 times their covalent radii and 0.7 Å of both atoms' shortest: O–B 6.9 per nm² at 1.44 Å, Ir–P 6.9 per nm² at 2.33 Å", "structure": {"cell_A": [[3.201, 0.0, 0.0], [0.0, 4.527, 0.0], [0.0, 0.0, 48.0]], "symbols": "B P B P B P B P B P B P B P B P B P B P B P B P B P B P O Ir O O Ir O O Ir O O Ir O O Ir O O Ir O", "substrate_atoms": 28, "positions_from_the_learned_potential_A": [[1.6, 2.03, 7.04], [0.0, 1.09, 6.57], [0.0, 0.0, 8.29], [1.6, 3.43, 8.31], [1.6, 2.26, 9.92], [0.0, 1.13, 9.91], [0.0, 0.0, 11.51], [1.6, 3.4, 11.51], [1.6, 2.26, 13.11], [0.0, 1.13, 13.11], [0.0, 0.0, 14.71], [1.6, 3.4, 14.71], [1.6, 2.26, 16.31], [0.0, 1.13, 16.31], [0.0, 0.0, 17.91], [1.6, 3.4, 17.91], [1.6, 2.26, 19.51], [0.0, 1.13, 19.51], [0.0, 0.0, 21.12], [1.6, 3.4, 21.12], [1.6, 2.26, 22.72], [3.2, 1.13, 22.71], [3.2, 0.0, 24.3], [1.6, 3.4, 24.32], [1.6, 2.27, 25.93], [3.2, 1.13, 25.89], [3.2, 0.02, 27.54], [1.6, 3.36, 27.58], [1.59, 3.57, 41.43], [3.19, 4.13, 40.45], [1.59, 0.52, 39.62], [3.2, 2.74, 39.13], [1.6, 1.9, 38.26], [3.2, 1.04, 37.41], [1.6, 3.3, 36.89], [3.2, 4.16, 36.04], [1.6, 0.53, 35.23], [3.2, 2.79, 34.65], [1.6, 1.91, 33.84], [3.2, 1.02, 33.02], [1.6, 3.28, 32.45], [3.2, 4.17, 31.63], [1.6, 0.54, 30.84], [3.2, 2.84, 30.21], [1.6, 1.96, 29.37], [3.2, 0.94, 28.64]], "relaxed_positions_A": [[1.6, 2.03, 7.04], [0.0, 1.09, 6.57], [0.0, 0.0, 8.29], [1.6, 3.43, 8.31], [1.6, 2.26, 9.92], [0.0, 1.13, 9.91], [0.0, 0.0, 11.51], [1.6, 3.4, 11.51], [1.6, 2.26, 13.11], [0.0, 1.13, 13.11], [0.0, 0.0, 14.71], [1.6, 3.4, 14.71], [1.6, 2.26, 16.31], [0.0, 1.13, 16.31], [0.0, 0.0, 17.91], [1.6, 3.4, 17.91], [1.6, 2.26, 19.51], [0.0, 1.13, 19.51], [0.0, 0.0, 21.12], [1.6, 3.4, 21.12], [1.6, 2.27, 22.72], [3.2, 1.13, 22.71], [3.2, 0.01, 24.31], [1.6, 3.4, 24.33], [1.6, 2.28, 25.94], [3.2, 1.14, 25.91], [3.2, 0.03, 27.57], [1.6, 3.39, 27.57], [1.6, 3.52, 41.44], [3.2, 4.07, 40.46], [1.6, 0.46, 39.63], [3.2, 2.69, 39.14], [1.6, 1.84, 38.27], [3.2, 0.98, 37.42], [1.6, 3.24, 36.9], [3.2, 4.11, 36.05], [1.6, 0.47, 35.24], [3.2, 2.74, 34.66], [1.6, 1.86, 33.85], [3.2, 0.97, 33.03], [1.6, 3.25, 32.47], [3.2, 4.12, 31.65], [1.6, 0.48, 30.87], [3.2, 2.82, 30.23], [1.6, 1.95, 29.4], [3.2, 0.94, 28.69]], "largest_force_eV_per_A": 0.036}, "notes_on_the_results": {"warnings": ["The Fermi level has reached r²SCAN's own valence band, whose carriers hold it back, so the barriers are less sure. The edges are read just behind the relaxed atoms."]}, "run_times": ["structure search with the learned potential PET-MAD and D3 (46 atoms): 143 s on 16 vCPUs (AMD EPYC).", "r²SCAN+rVV10 potentials and edges of a bulk crystal in our DFT code (2 atoms): 6 s on 16 vCPUs (Intel Xeon).", "HSE06 band edges of a bulk crystal in our DFT code (2 atoms): 7 s on 16 vCPUs (Intel Xeon).", "r²SCAN+rVV10 relaxation of a slab in our DFT code, 3 runs (18 to 46 atoms): 25 to 94 s each on 16 vCPUs (AMD EPYC).", "r²SCAN+rVV10 single point of a slab in our DFT code, 3 runs (18 to 46 atoms): 12 to 51 s each on 16 vCPUs (AMD EPYC, Intel Xeon)."]}